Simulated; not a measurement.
{"series": "Two layers of MoS₂, parallel", "what_changes": "the vertical field", "about": "These values are gathered from the members' own records, and the series may have further members that aren't given here. A pair of members is compared in the methods that have both. The methods disagree on it if two put it in opposite orders, each by more than any stated margin, and it's otherwise too close to tell if one is within that margin. Signs are counted likewise. A percentage is null where the mean size is within the margin. Agreement between methods doesn't show that they're right.", "quantities": [{"quantity": "the gap in the first hollow (AbA BcB), in eV", "methods_and_checks": ["Plane-wave PAW DFT in VASP, for free-standing layers with static nuclei, each in its method's own structure. Any values in HSE06 or the RPA are instead single points on the r²SCAN+rVV10 structures. Each layer's type of structure is assumed, and it may never have been made in that form. A stacking's letters are its planes' sites from the bottom, with capitals for the anions and a space between layers. A step is the electrostatic potential in the vacuum above less that below. The response to a field wasn't checked against measurements. The atoms are held."], "members": [{"member": "−2 V/nm", "r²SCAN+rVV10": 1.236, "LDA": 1.174, "HSE06": 1.637}, {"member": "−1 V/nm", "r²SCAN+rVV10": 1.296, "LDA": 1.174}, {"member": "−0.4 V/nm", "r²SCAN+rVV10": 1.322, "LDA": 1.17}, {"member": "0 V/nm", "r²SCAN+rVV10": 1.3, "LDA": 1.166, "HSE06": 1.715}, {"member": "+0.4 V/nm", "r²SCAN+rVV10": 1.276, "LDA": 1.16}, {"member": "+1 V/nm", "r²SCAN+rVV10": 1.239, "LDA": 1.149}, {"member": "+2 V/nm", "r²SCAN+rVV10": 1.171, "LDA": 1.124, "HSE06": 1.577}], "agreement": {"margin": 0.003, "all methods": {"on_each_member's_sign": {"agree": 7, "disagree": 0}, "on_each_pair's_order": {"agree": 14, "disagree": 5}}, "LDA against r²SCAN+rVV10": {"on_each_member's_sign": {"agree": 7, "disagree": 0}, "on_each_pair's_order": {"agree": 14, "disagree": 5}, "mean_difference": -0.103, "mean_absolute_difference_as_percent_of_the_mean_size": 8.2, "mean_absolute_difference_in_changes_between_members_as_percent_of_their_mean_size": 77.0}, "HSE06 against r²SCAN+rVV10": {"on_each_member's_sign": {"agree": 3, "disagree": 0}, "on_each_pair's_order": {"agree": 3, "disagree": 0}, "mean_difference": 0.407, "mean_absolute_difference_as_percent_of_the_mean_size": 33.0, "mean_absolute_difference_in_changes_between_members_as_percent_of_their_mean_size": 10.9}}}, {"quantity": "the energy of the bridge over the first hollow (AbA BcB), in meV per cell"}]}